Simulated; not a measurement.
{"film": "amorphous In–Ga–Zn oxide (In:Ga:Zn = 3:2:1)", "defect": "one added F", "method": "Plane-wave PAW DFT in our DFT code, at the one k-point (¼, ¼, ¼) and at the film's own fixed lattice. r²SCAN found the structures, with the middle of a smooth cutoff at 330 eV in the searches and then at 540 eV. HSE06, DD-PBE0 and HISS are single points at those structures, at 510 eV. DD-PBE0 has 1/ε∞ = 0.267 of exact exchange, by the film's calculated ε∞, and HISS is a double range-separated hybrid. An even number of electrons was relaxed without spin, and then tested for a lower magnetic state in r²SCAN, but not in the hybrids. \"HSE06, relaxed\" is no single point, but has each structure converged again in HSE06. At each charge DFT relaxed starting structures about the site. Where a first round of those gave a form of the wanted sort, with an even number of electrons, a learned potential proposed more. The lowest form of that sort was taken, which needn't be the lowest in the cell. Where hops were searched, it then settled, step by step, into any lower minimum that it reaches with its charge kept, either over less than 0.2 eV or, if that minimum is no hop away, by a way no higher than its lowest hop. The film wasn't annealed about it. Only the ion F⁻ was searched, between the film's atoms or in the place of an O that it pushes out. The first starts lay within about 3.5 Å of the chosen O, and were followed wherever they relaxed to. A hop moves the defect by over 1.5 Å, or changes which anions are bonded to each other. It keeps its charge all the way, and in r²SCAN has a barrier back of at least 0.15 eV. Ways on which the charge leaves for a band weren't aimed at, and don't count. A move of under 2.5 Å counts only if the ion both loses a metal and gains one. Changing places with an O was hardly searched. A hop may only cross the void that it's in, and leaving that can take several times as much, so the lowest doesn't show how mobile it is. A hop's barrier is r²SCAN's highest saddle over the start, with no zero-point energy or correction for images. Where it has several, those within 0.1 eV of that one were tested too, and some lower ones, as where its prefactor is large. Its rate adds the waiting time over any of them that lengthens the wait by a quarter or more in some method. An untested one may still be the slowest. A rate is along that one way, and counts no time in any minimum but the start. A hop's end may fall further. A single hop may be undone, so these aren't the activation energies of diffusion. Rates are from harmonic transition-state theory with quantum modes and no thermal expansion, times Skodje and Truhlar's tunnelling factor for a parabolic barrier. A prefactor is one saddle's rate divided by exp(−barrier/kT), so it includes the zero-point energy, which the barrier leaves out. Every method's rate has r²SCAN's prefactor, in which any other mode within 15 cm⁻¹ of zero counts as 15. A hop is a site's lowest of its sort in r²SCAN, even where the defect would sooner ionise. A site has no value where none of that sort was converged, and may have none where its search suggests a lower one, so those that have one needn't be typical. Nor has it one in a method in which the hop is shallow, with a filled level at its start or a counted saddle over the conduction edge or within 0.3 eV of it. Of a site's hops that end with the same sort of bonds among anions, only the lowest counts, and none does where a lower way was left unjoined. Two sites that lead to one form and hop count once. Each quantity is over the sites that have it in all the methods shown, if there are at least four, and a method that lacks over a fifth of its sites isn't shown. Any groups are by the metals about the defect's anion at the start.", "film's_making": "The film is modelled by 8 cubic, periodic and stoichiometric cells of 174 atoms, with no surface and no hydrogen of their own. A learned potential cooled each from a melt, at 10 K/ps from 1,900 to 700 K, at no pressure. r²SCAN relaxed the cells to zero pressure, though a cube keeps a shear stress of about 1 GPa, and aged them: it put a vacancy (neutral, and +2) or a proton at each O, or a hydride beside each metal atom, relaxed, undid that and relaxed again, and kept any form that was over 0.04 eV lower with no O–O or metal–metal bond. A wider search can still find lower ones. A sputtered or ALD film isn't made so, and its structure may differ.", "known_errors": {"hops": "At 14 sites of seven such defects in two compositions, r²SCAN's search was repeated with about twice the starts and paths. Two, of F and Cl in an O's place, found lower starts and hadn't ended. Of the others' 14 lowest barriers, eight stayed within 0.05 eV, and six fell, by 3 to 23%, so a lower hop is often missed. Converged again in cells four times as large, in r²SCAN at the lower cutoff, 13 barriers moved by 0.06 eV (root mean square; 4% of their mean), and one of them by about 20%. Another, which moves 26 atoms, didn't converge there. At the same structures, 94 r²SCAN barriers, none of them O₂'s, differed in VASP by 0.05 eV (root mean square; 4% of their mean), and the oxide ion's by 9%. Against the RPA at the same structures, 131 barriers of F, Cl, N₂ and the oxide ion differed by 8% in r²SCAN, 4% in HSE06, 5% in DD-PBE0 and 14% in HISS (root mean squares, over their mean of 1.3 eV). These defects' prefactors weren't tested, and nor was the harmonic approximation."}, "lab_check": {"hops": "We know of no measured barrier or rate that is surely this defect's, so these values are unchecked."}, "density_g/cm³": 6.15, "sites": "16 in 8 cells, each an O that was chosen at random, apart from its cell's others", "sites_at_which_a_hop_was_found,_by_charge": {"−1": 16}, "the barrier of the lowest hop found at charge −1 (F moves to another place), in eV": {"sites": 14, "mean": {"r²SCAN": 0.94, "HSE06": 0.98, "DD-PBE0": 0.98, "HISS": 1.04, "HSE06, relaxed": 0.97}, "standard_deviation": {"r²SCAN": 0.33, "HSE06": 0.33, "DD-PBE0": 0.34, "HISS": 0.37, "HSE06, relaxed": 0.33}, "least": {"r²SCAN": 0.44, "HSE06": 0.49, "DD-PBE0": 0.5, "HISS": 0.46, "HSE06, relaxed": 0.5}, "most": {"r²SCAN": 1.53, "HSE06": 1.57, "DD-PBE0": 1.58, "HISS": 1.68, "HSE06, relaxed": 1.56}}, "log10 of the rate per second of the lowest hop found at charge −1 (F moves to another place), at 100 °C": {"sites": 14, "mean": {"r²SCAN": 0.3, "HSE06": -0.2, "DD-PBE0": -0.3, "HISS": -1.0, "HSE06, relaxed": -0.1}, "standard_deviation": {"r²SCAN": 4.4, "HSE06": 4.4, "DD-PBE0": 4.4, "HISS": 4.8, "HSE06, relaxed": 4.4}}, "log10 of the rate per second of the lowest hop found at charge −1 (F moves to another place), at 250 °C": {"sites": 14, "mean": {"r²SCAN": 3.9, "HSE06": 3.6, "DD-PBE0": 3.5, "HISS": 3.0, "HSE06, relaxed": 3.6}, "standard_deviation": {"r²SCAN": 3.1, "HSE06": 3.1, "DD-PBE0": 3.1, "HISS": 3.4, "HSE06, relaxed": 3.2}}, "log10 of the rate per second of the lowest hop found at charge −1 (F moves to another place), at 400 °C": {"sites": 14, "mean": {"r²SCAN": 5.9, "HSE06": 5.7, "DD-PBE0": 5.6, "HISS": 5.3, "HSE06, relaxed": 5.7}, "standard_deviation": {"r²SCAN": 2.5, "HSE06": 2.5, "DD-PBE0": 2.5, "HISS": 2.6, "HSE06, relaxed": 2.5}}}